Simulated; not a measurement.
{"material": "Pnma YScO₃(100) on Cmc2₁ HfGeTe₄(010)", "family": "junctions of semiconductors and insulators", "design": {"substrate": "HfGeTe4", "film": "YScO3", "fit": 1}, "method": "One abrupt interface between two stoichiometric slabs in vacuum, at 0 K, with the film strained to the substrate. Indices are on the axes of each space group's standard setting. Each crystal was relaxed beforehand in r²SCAN+rVV10 in VASP. The learned potential PET-MAD ranked its faces and endings, and with D3 chose the arrangement, and but for magnetic metals and some other magnets set the film's thinning and inner displacements and each slab's far face, which DFT holds as they are. r²SCAN+rVV10 in our DFT code (PAW, 480 eV, dipole correction) relaxed up to 6 Å on each side of the interface, and the same atoms of each slab alone, for up to three pairs of endings. The values are those of the pair with the highest work of separation less the cost of its two cuts, which is the potential's less what the bare slabs gain in DFT. Band edges are those of the unstrained bulk crystals in HSE06, plus any spin–orbit shift from r²SCAN in VASP, lined up by the atoms' potentials in each slab's middle, and followed to the interface along any field there.", "check_against_measurements": {"summary": "The valence offsets were compared with published measurements on 103 pairs, whatever face was measured, and the conduction offsets on 40, many of them derived from measured gaps. They were 0.91 and 0.93 eV off (root mean square). Half of the valence offsets were within 0.38 eV, but 19 missed by over 1 eV, and the worst by 3.9 eV. Sorted afterwards, those with a face that is said to be made neutral by a partly filled plane, or with a warning of a field, did no better than predicting no change, and those with a gap of over 6 eV were about 1.2 eV off. The work and the dipole are unchecked. About a fifth of the library was added after this comparison: most of its magnets, ordered alloys and semimetals, every crystal of over 24 atoms, and those with Pr, Nd or a noble gas.", "properties": {"valence offset": {"bar": "missed, with a mean error in a change of 0.92 eV, against a bar of 0.35 and 1.76 for predicting no change", "least_change_taken_as_resolved": "0.95 eV"}, "conduction offset": {"bar": "missed, with a mean error in a change of 0.70 eV, against a bar of 0.35 and 1.42 for predicting no change", "least_change_taken_as_resolved": "0.95 eV"}}}, "known_limit": "Our DFT code often warns that a k-mesh, which is shifted off Γ, lacks the crystal's symmetry. For 107 bulk crystals with that warning, the HSE06 gaps were within 0.1 eV of VASP's. Its effect on the slabs is untested.", "warnings": ["Spin–orbit coupling may close or invert HfGeTe₄'s gap, which these edges don't allow for, so they may be out by a few tenths of an eV.", "Nothing tests how far the two crystals would react in time, or whether this interface could be grown. Other faces, endings or oxygen contents can give very different values."], "substrate": {"formula": "HfGeTe4", "space_group": "Cmc2_1", "lattice_lengths_A": [3.98, 16.195, 11.036], "face": "(010)", "cells_in_the_ending": 1, "outer_planes_before_relaxing": "Te, Te at 1.3 Å, Te at 1.6 Å, Hf at 2.2 Å", "on_the_relaxed_bare_face": "each element's outermost atom lies at a depth of 0.0 Å for Te, 2.1 Å for Hf and 3.3 Å for Ge", "hse06_gap_eV": 0.65, "r2scan_rvv10_gap_without_spin_orbit_coupling_eV": 0.48, "spin_orbit_coupling_included": true, "bare_ionisation_energy_eV": 4.66, "bare_electron_affinity_eV": 4.01}, "film": {"formula": "YScO3", "space_group": "Pnma", "lattice_lengths_A": [5.715, 7.888, 5.417], "face": "(100)", "cells_in_the_ending": 1, "outer_planes_before_relaxing": "O₂, YO at 0.8 Å, Sc₂ at 1.1 Å, YO at 1.4 Å", "on_the_relaxed_bare_face": "each element's outermost atom lies at a depth of 0.0 Å for O, 0.7 Å for Y and 0.8 Å for Sc", "note": "The lattice lengths are the unstrained crystal's, and the bare levels the strained film's.", "hse06_gap_eV": 6.3, "r2scan_rvv10_gap_without_spin_orbit_coupling_eV": 5.03, "spin_orbit_coupling_included": true, "bare_ionisation_energy_eV": 7.09, "bare_electron_affinity_eV": 0.79}, "fit": "2 cells of YScO₃(100) on 2 of HfGeTe₄(010), with [010] along [100], in 87.8 Å² and 212 atoms; the film is strained by +1.9% and +0.9% in the plane and −0.9% along its normal", "values": {"valence_offset_eV": -2.74, "conduction_offset_eV": 2.91, "work_of_separation_J_per_m2": 0.4, "shortest_distance_across_A": 2.54, "interface_dipole_eV": -0.31, "alignment": "straddling (type I), with the lower conduction edge in HfGeTe₄ and the higher valence edge in HfGeTe₄"}, "standard_errors": {}, "definitions": {"valence_offset_eV": "The film's valence edge less the substrate's.", "conduction_offset_eV": "The film's conduction edge less the substrate's.", "work_of_separation_J_per_m2": "The energy to part the interface into two relaxed slabs, with the film still strained.", "shortest_distance_across_A": "The shortest distance between an atom of the substrate and one of the film.", "interface_dipole_eV": "How far joining raises the film's levels against the substrate's, from where a common vacuum level puts them."}, "search": ["the learned potential PET-MAD, with D3's dispersion, relaxed 32 placings, and has a work of separation of 0.45 J/m² for this one", "HfGeTe₄ ends, before relaxing and in one cell of its face, in Te, Te at 1.3 Å, Te at 1.6 Å, Hf at 2.2 Å", "YScO₃ ends, before relaxing and in one cell of its face, in O₂, YO at 0.8 Å, Sc₂ at 1.1 Å, YO at 1.4 Å"], "other_endings": [], "bonding": "shortest distance across 2.54 Å (O–Te, the film's atom first); contacts within 1.17 times their covalent radii and 0.7 Å of both atoms' shortest: Sc–Te 2.3 per nm² at 3.16–3.17 Å", "structure": {"cell_A": [[7.961, 0.0, 0.0], [0.0, 11.036, 0.0], [0.0, 0.0, 57.6]], "symbols": "Te Te Te Hf Te Ge Ge Te Hf Te Te Te Te Te Te Hf Te Ge Ge Te Hf Te Te Te Te Te Te Hf Te Ge Ge Te Hf Te Te Te Te Te Te Hf Te Ge Ge Te Hf Te Te Te Te Te Te Hf Te Ge Ge Te Hf Te Te Te Te Te Te Hf Te Ge Ge Te Hf Te Te Te O O Y O Sc Sc O Y O O O O Y O Sc Sc O Y O O O O Y O Sc Sc O Y O O O O Y O Sc Sc O Y O O O O Y O Sc Sc O Y O O O O Y O Sc Sc O Y O O O O Y O Sc Sc O Y O O O O Y O Sc Sc O Y O O O O Y O Sc Sc O Y O O O O Y O Sc Sc O Y O O O O Y O Sc Sc O Y O O O O Y O Sc Sc O Y O O O O Y O Sc Sc O Y O O O O Y O Sc Sc O Y O O", "substrate_atoms": 72, "positions_from_the_learned_potential_A": [[3.98, 10.69, 6.87], [3.98, 2.1, 8.11], [1.98, 8.02, 8.45], [1.99, 0.03, 8.99], [1.99, 4.68, 10.12], [3.98, 7.64, 10.22], [1.99, 2.11, 10.9], [3.98, 10.21, 11.0], [0.0, 5.53, 12.12], [0.0, 2.52, 12.64], [1.99, 7.59, 12.95], [1.99, 5.19, 14.29], [1.99, 10.71, 14.9], [1.99, 2.07, 16.24], [3.98, 8.04, 16.55], [3.98, 0.01, 17.07], [0.0, 4.68, 18.22], [1.99, 7.61, 18.29], [3.98, 2.09, 19.0], [1.99, 10.2, 19.07], [1.99, 5.53, 20.22], [1.99, 2.52, 20.74], [0.0, 7.59, 21.05], [3.98, 5.19, 22.38], [3.98, 10.71, 23.0], [3.98, 2.07, 24.34], [1.99, 8.04, 24.64], [1.99, 0.0, 25.16], [2.0, 4.65, 26.3], [3.98, 7.62, 26.39], [1.99, 2.08, 27.13], [3.98, 10.2, 27.16], [0.0, 5.52, 28.25], [7.95, 2.48, 28.92], [1.97, 7.61, 29.03], [1.98, 5.23, 30.45], [0.0, 10.69, 6.87], [0.0, 2.1, 8.11], [5.96, 8.02, 8.45], [5.97, 0.03, 8.99], [5.97, 4.68, 10.12], [7.96, 7.64, 10.22], [5.97, 2.11, 10.9], [7.96, 10.21, 11.0], [3.98, 5.53, 12.12], [3.98, 2.52, 12.64], [5.97, 7.59, 12.95], [5.97, 5.19, 14.29], [5.97, 10.71, 14.9], [5.97, 2.07, 16.24], [7.96, 8.04, 16.55], [7.96, 0.01, 17.07], [3.98, 4.68, 18.22], [5.97, 7.61, 18.29], [7.96, 2.09, 19.0], [5.97, 10.2, 19.07], [5.97, 5.53, 20.22], [5.97, 2.52, 20.74], [3.98, 7.59, 21.05], [7.96, 5.19, 22.38], [7.96, 10.71, 23.0], [7.96, 2.07, 24.34], [5.97, 8.04, 24.64], [5.97, 0.0, 25.16], [5.96, 4.65, 26.3], [0.0, 7.61, 26.38], [5.96, 2.08, 27.13], [7.96, 10.19, 27.15], [3.98, 5.54, 28.29], [3.97, 2.5, 28.9], [6.0, 7.61, 29.03], [5.97, 5.23, 30.45], [1.84, 4.83, 50.73], [6.1, 4.83, 50.73], [3.97, 4.19, 50.03], [7.95, 1.9, 50.29], [6.07, 1.14, 49.89], [1.86, 1.14, 49.89], [3.97, 6.31, 49.72], [7.95, 4.0, 49.77], [2.53, 2.91, 48.81], [5.4, 2.91, 48.81], [1.46, 5.81, 48.15], [6.46, 5.81, 48.15], [3.97, 1.49, 47.48], [7.95, 3.36, 47.5], [5.98, 4.05, 47.14], [1.95, 4.05, 47.14], [3.96, 4.78, 46.91], [7.95, 6.74, 46.77], [2.53, 2.42, 45.99], [5.41, 2.42, 45.99], [1.43, 5.15, 45.41], [6.49, 5.15, 45.4], [3.97, 3.99, 44.64], [7.95, 2.04, 44.63], [5.96, 1.33, 44.31], [1.98, 1.33, 44.31], [3.96, 6.13, 43.98], [7.94, 4.19, 43.97], [2.53, 3.02, 43.2], [5.42, 3.02, 43.21], [1.44, 5.78, 42.57], [6.51, 5.78, 42.58], [3.96, 1.43, 41.81], [7.94, 3.37, 41.8], [5.96, 4.08, 41.47], [1.98, 4.09, 41.47], [3.97, 4.8, 41.15], [7.95, 6.74, 41.14], [2.51, 2.39, 40.38], [5.41, 2.39, 40.37], [1.43, 5.15, 39.74], [6.49, 5.15, 39.74], [3.97, 3.99, 38.98], [7.95, 2.04, 38.96], [5.96, 1.33, 38.64], [1.98, 1.33, 38.64], [3.96, 6.13, 38.32], [7.94, 4.19, 38.3], [2.53, 3.02, 37.54], [5.42, 3.02, 37.54], [1.42, 5.75, 36.95], [6.52, 5.75, 36.95], [3.97, 1.43, 36.17], [7.95, 3.37, 36.06], [5.96, 4.11, 35.82], [1.98, 4.11, 35.82], [3.97, 4.78, 35.51], [7.95, 6.72, 35.48], [2.52, 2.39, 34.74], [5.42, 2.39, 34.74], [1.43, 5.2, 34.12], [6.51, 5.21, 34.12], [3.96, 4.15, 33.3], [7.95, 1.91, 33.2], [5.84, 1.49, 33.03], [2.1, 1.48, 33.03], [3.97, 6.28, 32.88], [7.95, 4.03, 32.84], [2.2, 3.29, 32.13], [5.73, 3.3, 32.14], [1.84, 10.35, 50.73], [6.1, 10.35, 50.73], [3.97, 9.71, 50.03], [7.95, 7.42, 50.29], [6.07, 6.65, 49.89], [1.86, 6.65, 49.89], [3.97, 0.79, 49.72], [7.95, 9.52, 49.77], [2.53, 8.43, 48.81], [5.4, 8.43, 48.81], [1.46, 0.29, 48.15], [6.46, 0.29, 48.15], [3.97, 7.0, 47.48], [7.95, 8.88, 47.5], [5.98, 9.57, 47.14], [1.95, 9.57, 47.14], [3.96, 10.29, 46.91], [7.95, 1.22, 46.77], [2.53, 7.94, 45.99], [5.41, 7.94, 45.99], [1.43, 10.67, 45.41], [6.49, 10.67, 45.4], [3.97, 9.5, 44.64], [7.95, 7.56, 44.63], [5.96, 6.85, 44.31], [1.98, 6.85, 44.31], [3.96, 0.61, 43.98], [7.94, 9.71, 43.97], [2.53, 8.54, 43.2], [5.42, 8.54, 43.21], [1.44, 0.26, 42.57], [6.51, 0.26, 42.58], [3.96, 6.95, 41.81], [7.94, 8.89, 41.8], [5.96, 9.6, 41.47], [1.98, 9.6, 41.47], [3.97, 10.32, 41.15], [7.95, 1.22, 41.14], [2.51, 7.91, 40.38], [5.41, 7.91, 40.37], [1.43, 10.67, 39.74], [6.49, 10.67, 39.74], [3.97, 9.5, 38.98], [7.95, 7.56, 38.96], [5.96, 6.85, 38.64], [1.98, 6.85, 38.64], [3.96, 0.61, 38.32], [7.94, 9.71, 38.3], [2.53, 8.54, 37.54], [5.42, 8.54, 37.54], [1.44, 0.25, 36.93], [6.49, 0.25, 36.93], [3.96, 6.95, 36.16], [7.95, 8.94, 36.07], [5.94, 9.63, 35.8], [2.0, 9.63, 35.81], [3.97, 10.32, 35.43], [7.95, 1.17, 35.44], [2.42, 7.85, 34.84], [5.49, 7.86, 34.83], [1.41, 10.79, 34.11], [6.51, 10.78, 34.11], [3.97, 9.66, 33.18], [7.95, 7.4, 33.29], [5.86, 7.01, 33.05], [2.07, 7.01, 33.05], [3.97, 0.72, 32.63], [7.95, 9.49, 32.86], [2.14, 8.85, 32.24], [5.8, 8.84, 32.23]], "relaxed_positions_A": [[3.98, 10.69, 6.87], [3.98, 2.1, 8.11], [1.98, 8.02, 8.45], [1.99, 0.03, 8.99], [1.99, 4.68, 10.12], [3.98, 7.64, 10.22], [1.99, 2.11, 10.9], [3.98, 10.21, 11.0], [0.0, 5.53, 12.12], [0.0, 2.52, 12.64], [1.99, 7.59, 12.95], [1.99, 5.19, 14.29], [1.99, 10.71, 14.9], [1.99, 2.07, 16.24], [3.98, 8.04, 16.55], [3.98, 0.01, 17.07], [0.0, 4.68, 18.22], [1.99, 7.61, 18.29], [3.98, 2.09, 19.0], [1.99, 10.2, 19.07], [1.99, 5.53, 20.22], [1.99, 2.52, 20.74], [0.0, 7.59, 21.05], [3.98, 5.19, 22.38], [3.98, 10.71, 23.0], [3.98, 2.07, 24.34], [1.99, 8.04, 24.64], [1.99, 0.0, 25.17], [2.0, 4.64, 26.32], [3.98, 7.6, 26.38], [2.0, 2.06, 27.14], [3.98, 10.18, 27.16], [-0.0, 5.52, 28.27], [7.96, 2.47, 28.9], [1.97, 7.58, 29.03], [1.99, 5.2, 30.49], [0.0, 10.69, 6.87], [0.0, 2.1, 8.11], [5.96, 8.02, 8.45], [5.97, 0.03, 8.99], [5.97, 4.68, 10.12], [7.96, 7.64, 10.22], [5.97, 2.11, 10.9], [7.96, 10.21, 11.0], [3.98, 5.53, 12.12], [3.98, 2.52, 12.64], [5.97, 7.59, 12.95], [5.97, 5.19, 14.29], [5.97, 10.71, 14.9], [5.97, 2.07, 16.24], [7.96, 8.04, 16.55], [7.96, 0.01, 17.07], [3.98, 4.68, 18.22], [5.97, 7.61, 18.29], [7.96, 2.09, 19.0], [5.97, 10.2, 19.07], [5.97, 5.53, 20.22], [5.97, 2.52, 20.74], [3.98, 7.59, 21.05], [7.96, 5.19, 22.38], [7.96, 10.71, 23.0], [7.96, 2.07, 24.34], [5.97, 8.04, 24.64], [5.97, 0.0, 25.17], [5.96, 4.64, 26.32], [-0.0, 7.59, 26.38], [5.95, 2.06, 27.14], [7.96, 10.18, 27.15], [3.98, 5.51, 28.3], [3.98, 2.48, 28.91], [5.99, 7.58, 29.03], [5.96, 5.2, 30.49], [1.84, 4.86, 50.76], [6.1, 4.85, 50.76], [3.97, 4.22, 50.06], [7.95, 1.93, 50.32], [6.07, 1.16, 49.92], [1.86, 1.16, 49.92], [3.97, 6.34, 49.75], [7.95, 4.03, 49.8], [2.53, 2.94, 48.84], [5.4, 2.94, 48.84], [1.46, 5.83, 48.18], [6.47, 5.83, 48.18], [3.97, 1.51, 47.51], [7.95, 3.39, 47.53], [5.98, 4.08, 47.17], [1.96, 4.08, 47.16], [3.97, 4.8, 46.94], [7.95, 6.76, 46.8], [2.53, 2.44, 46.02], [5.41, 2.44, 46.02], [1.43, 5.18, 45.43], [6.49, 5.18, 45.43], [3.98, 4.01, 44.67], [7.95, 2.07, 44.66], [5.96, 1.35, 44.34], [1.98, 1.35, 44.34], [3.96, 6.16, 44.01], [7.94, 4.21, 44.0], [2.53, 3.05, 43.23], [5.42, 3.05, 43.24], [1.44, 5.81, 42.6], [6.51, 5.8, 42.6], [3.96, 1.46, 41.84], [7.95, 3.4, 41.83], [5.96, 4.11, 41.5], [1.98, 4.11, 41.5], [3.97, 4.82, 41.18], [7.95, 6.77, 41.17], [2.51, 2.42, 40.41], [5.41, 2.42, 40.4], [1.43, 5.18, 39.77], [6.49, 5.18, 39.77], [3.98, 4.01, 39.01], [7.95, 2.07, 38.99], [5.96, 1.35, 38.67], [1.98, 1.35, 38.67], [3.96, 6.16, 38.35], [7.94, 4.21, 38.33], [2.53, 3.05, 37.57], [5.42, 3.05, 37.57], [1.41, 5.77, 36.98], [6.52, 5.77, 36.98], [3.97, 1.46, 36.2], [7.95, 3.39, 36.08], [5.96, 4.14, 35.85], [1.98, 4.13, 35.86], [3.97, 4.81, 35.55], [7.95, 6.75, 35.51], [2.53, 2.43, 34.76], [5.41, 2.42, 34.76], [1.44, 5.23, 34.15], [6.51, 5.23, 34.16], [3.96, 4.15, 33.35], [7.95, 1.91, 33.23], [5.84, 1.5, 33.06], [2.1, 1.49, 33.06], [3.97, 6.29, 32.92], [7.95, 4.05, 32.9], [2.19, 3.31, 32.17], [5.74, 3.32, 32.17], [1.84, 10.37, 50.76], [6.1, 10.37, 50.76], [3.97, 9.73, 50.06], [7.95, 7.44, 50.32], [6.07, 6.68, 49.92], [1.86, 6.68, 49.92], [3.97, 0.82, 49.75], [7.95, 9.55, 49.8], [2.53, 8.46, 48.84], [5.4, 8.46, 48.84], [1.46, 0.31, 48.18], [6.47, 0.32, 48.18], [3.97, 7.03, 47.51], [7.95, 8.9, 47.53], [5.98, 9.6, 47.17], [1.96, 9.6, 47.16], [3.97, 10.32, 46.94], [7.95, 1.25, 46.8], [2.53, 7.96, 46.02], [5.41, 7.96, 46.02], [1.43, 10.7, 45.43], [6.49, 10.69, 45.43], [3.98, 9.53, 44.67], [7.95, 7.58, 44.66], [5.96, 6.87, 44.34], [1.98, 6.87, 44.34], [3.96, 0.64, 44.01], [7.94, 9.73, 44.0], [2.53, 8.56, 43.23], [5.42, 8.56, 43.24], [1.44, 0.29, 42.6], [6.51, 0.28, 42.6], [3.96, 6.97, 41.84], [7.95, 8.91, 41.83], [5.96, 9.63, 41.5], [1.98, 9.63, 41.5], [3.97, 10.34, 41.18], [7.95, 1.25, 41.17], [2.51, 7.94, 40.41], [5.41, 7.94, 40.4], [1.43, 10.7, 39.77], [6.49, 10.69, 39.77], [3.98, 9.53, 39.01], [7.95, 7.58, 38.99], [5.96, 6.87, 38.67], [1.98, 6.87, 38.67], [3.96, 0.64, 38.35], [7.94, 9.73, 38.33], [2.53, 8.56, 37.57], [5.42, 8.56, 37.57], [1.44, 0.28, 36.96], [6.49, 0.28, 36.96], [3.97, 6.97, 36.19], [7.95, 8.96, 36.08], [5.94, 9.65, 35.83], [2.0, 9.65, 35.83], [3.97, 10.35, 35.47], [7.95, 1.18, 35.47], [2.43, 7.88, 34.86], [5.49, 7.89, 34.85], [1.42, 10.81, 34.15], [6.51, 10.81, 34.14], [3.98, 9.67, 33.2], [7.95, 7.41, 33.31], [5.86, 7.02, 33.08], [2.08, 7.02, 33.08], [3.97, 0.73, 32.69], [7.95, 9.51, 32.9], [2.13, 8.86, 32.27], [5.82, 8.86, 32.26]], "largest_force_eV_per_A": 0.078}, "run_times": ["structure search with the learned potential PET-MAD and D3 (212 atoms): 465 s on 16 vCPUs (AMD EPYC).", "r²SCAN+rVV10 potentials and edges of a bulk crystal in our DFT code, 2 runs (12 to 20 atoms): 13 s each on 16 vCPUs (AMD EPYC, Intel Xeon).", "HSE06 band edges of a bulk crystal in our DFT code (12 atoms): 47 s on 16 vCPUs (Intel Xeon).", "HSE06 band edges of a bulk crystal in our DFT code (20 atoms): 14 s on 60 vCPUs (AMD EPYC).", "r²SCAN+rVV10 relaxation of a slab in our DFT code, 3 runs (72 to 212 atoms): 100 to 1,289 s each on 16 vCPUs (AMD EPYC).", "r²SCAN+rVV10 single point of a slab in our DFT code, 3 runs (72 to 212 atoms): 77 to 817 s each on 16 vCPUs (AMD EPYC)."]}